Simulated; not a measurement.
{"material": "Pm-3m YZn(100) on R-3m NaHoS₂(10-14)", "family": "metals on semiconductors and insulators", "design": {"substrate": "NaHoS2", "film": "YZn", "fit": 1}, "method": "One abrupt interface between two stoichiometric slabs in vacuum, at 0 K, with the film strained to the substrate. Indices are on the axes of each space group's standard setting. Each crystal was relaxed beforehand in r²SCAN+rVV10 in VASP. The learned potential PET-MAD ranked its faces and endings, and with D3 chose the arrangement, and but for magnetic metals and some other magnets set the film's thinning and inner displacements and each slab's far face, which DFT holds as they are. r²SCAN+rVV10 in our DFT code (PAW, 480 eV, dipole correction) relaxed up to 6 Å on each side of the interface, and the same atoms of each slab alone, for up to three pairs of endings. The values are those of the pair with the highest work of separation less the cost of its two cuts, which is the potential's less what the bare slabs gain in DFT. Band edges are those of the unstrained bulk crystals in HSE06, plus any spin–orbit shift from r²SCAN in VASP, lined up by the atoms' potentials in each slab's middle, and followed to the interface along any field there.", "check_against_measurements": {"summary": "The barriers were compared with published measurements on 249 pairs, whatever face was measured and with a pair's two barriers related by its measured gap, and were 0.45 eV off for electrons and 0.53 for holes (root mean square), with the largest misses on wide gaps. Their differences between two substrates under one metal beat predicting none, though for electrons only narrowly without the gaps of over 5 eV, but those between two metals on one substrate didn't: they were 0.44 eV off against 0.38, though 70% of those measured at 0.2 eV or more had the right sign. The works were compared with those of 62 pairs, mostly from liquid drops on ceramics or glass and then raised by 28% (the median by which the solid metals' calculated surface energies exceed their liquids' measured surface tensions), and were 0.76 J/m² too high on average, most of all on nitrides, SiC and diamond, and their differences were worse than predicting none (1.04 against 0.54 J/m²). The dipole is unchecked. Where two metals' barriers were calculated to differ by 0.65 eV or more, the measured difference was typically a third of that, so a ranking of metals is the calculation's, and may not hold in real contacts. The 25 electron barriers that were calculated at 0.6 eV or less, with 1.5 eV or more for holes, were 0.5 eV too low on average. About a fifth of the library was added after this comparison: most of its magnets, ordered alloys and semimetals, every crystal of over 24 atoms, and those with Pr, Nd or a noble gas. Eleven electron barriers with those metals, seven of them Cr's, were then 0.77 eV off, or 0.43 without Cr on BN, which was 2.2 eV too low. Three more were stopped unfinished.", "properties": {"electron barrier": {"bar": "missed, with an error in a change of substrate of 0.63 eV, against a bar of 0.40 and 1.31 for predicting no change", "least_change_taken_as_resolved": "0.65 eV"}, "hole barrier": {"bar": "missed, with an error in a change of substrate of 0.80 eV, against a bar of 0.40 and 1.71 for predicting no change", "least_change_taken_as_resolved": "0.8 eV"}}, "failed": {"a barrier's change between two metals on one substrate": "an error of 0.44 eV, against a bar of 0.40 and 0.38 for predicting no change", "work of separation": "an error in a change of 1.04 J/m², against a bar of 0.45 and 0.54 for predicting no change"}}, "known_limit": "Against measurements of liquid metals on crystals with a gap, this method's works of separation did worse than predicting no change. They are those of ideal, clean faces, and can be many times the measured ones, above all on diamond, SiC and nitrides. Where our DFT code holds a lanthanide's 4f shell in the core, it uses pslibrary's PAW files with an added f projector. That projector was set by agreement with VASP, so a repeat in VASP isn't wholly independent.", "warnings": ["The 4f electrons of Ho are held in the core, as for a trivalent atom, by pslibrary's PAW files with an added f projector that was set by agreement with VASP.", "Nothing tests how far the two crystals would react in time, or whether this interface could be grown. Other faces, endings or oxygen contents can give very different values."], "caution": "Some of these results are doubtful; see the notes after them.", "substrate": {"formula": "NaHoS2", "space_group": "R-3m", "lattice_lengths_A": [3.932, 3.932, 19.651], "face": "(10-14)", "cells_in_the_ending": 1, "outer_planes_before_relaxing": "NaHoS₂, NaHoS₂ at 2.9 Å", "on_the_relaxed_bare_face": "each element's outermost atom lies at a depth of 0.0 Å for S, 0.1 Å for Na and 0.3 Å for Ho", "hse06_gap_eV": 3.11, "r2scan_rvv10_gap_without_spin_orbit_coupling_eV": 2.61, "spin_orbit_coupling_included": true, "bare_ionisation_energy_eV": 5.76, "bare_electron_affinity_eV": 2.65}, "film": {"formula": "YZn", "space_group": "Pm-3m", "lattice_lengths_A": [3.553, 3.553, 3.553], "face": "(100)", "cells_in_the_ending": 1, "outer_planes_before_relaxing": "Y, Zn at 1.8 Å", "on_the_relaxed_bare_face": "each element's outermost atom lies at a depth of 0.0 Å for Y and 1.6 Å for Zn", "note": "The lattice lengths are the unstrained crystal's, and the bare levels the strained film's.", "bare_work_function_eV": 3.17}, "fit": "5 cells of YZn(100) on 2 of NaHoS₂(10-14), with [02-1] along [1-210], in 62.7 Å² and 96 atoms; the film is strained by +0.3% and −1.0% in the plane and +0.4% along its normal", "values": {"electron_barrier_eV": 0.16, "hole_barrier_eV": 2.95, "work_of_separation_J_per_m2": 1.07, "shortest_distance_across_A": 2.77, "interface_dipole_eV": 0.35}, "standard_errors": {"electron_barrier_eV": 0.2, "hole_barrier_eV": 0.2, "interface_dipole_eV": 0.2}, "definitions": {"electron_barrier_eV": "The substrate's conduction edge less the Fermi level.", "hole_barrier_eV": "The Fermi level less the substrate's valence edge.", "work_of_separation_J_per_m2": "The energy to part the interface into two relaxed slabs, with the film still strained.", "shortest_distance_across_A": "The shortest distance between an atom of the substrate and one of the film.", "interface_dipole_eV": "How far joining raises the film's levels against the substrate's, from where a common vacuum level puts them.", "standard_errors": "Rough allowances for tied endings, a field in a slab, charge in r²SCAN's bands or a semimetal's gap on the k-mesh. They aren't statistical, and leave out the method's own error."}, "search": ["the learned potential PET-MAD, with D3's dispersion, relaxed 32 placings of 2 pairs of endings, and has a work of separation of 1.19 J/m² for this one", "NaHoS₂ ends, before relaxing and in one cell of its face, in NaHoS₂, NaHoS₂ at 2.9 Å", "YZn ends, before relaxing and in one cell of its face, in Y, Zn at 1.8 Å", "the potential has no spin, and was given Y in place of Ho"], "other_endings": ["in the same DFT with YZn ending in Zn, Y at 1.8 Å, which ranks 0.23 J/m² behind: electron barrier 0.69 eV, hole barrier 2.42 eV, dipole +0.99 eV and work of separation 0.84 J/m², with a bare work function of 4.34 eV for YZn and Zn–S nearest across (its joined cell's furthest atom, of Y, moved 1.19 Å)"], "bonding": "shortest distance across 2.77 Å (Y–S, the film's atom first); contacts within 1.17 times their covalent radii and 0.7 Å of both atoms' shortest: Y–S 14.4 per nm² at 2.77–3.30 Å, Y–Na 3.2 per nm² at 3.33–3.34 Å, Y–Ho 3.2 per nm² at 3.33–3.36 Å", "structure": {"cell_A": [[7.865, 0.0, 0.0], [0.0, 7.97, 0.0], [0.0, 0.0, 46.08]], "symbols": "S Na Ho S S Na Ho S S Na Ho S S Na Ho S S Na Ho S S Na Ho S S Na Ho S S Na Ho S S Na Ho S S Na Ho S S Na Ho S S Na Ho S S Na Ho S S Na Ho S Zn Y Zn Y Zn Y Zn Y Zn Y Zn Y Zn Y Zn Y Zn Y Zn Y Zn Y Zn Y Zn Y Zn Y Zn Y Zn Y Zn Y Zn Y Zn Y Zn Y", "substrate_atoms": 56, "positions_from_the_learned_potential_A": [[1.97, 6.38, 7.02], [0.0, 4.3, 7.15], [0.0, 0.18, 7.32], [1.97, 2.11, 7.23], [3.93, 0.34, 9.96], [1.96, 6.21, 9.95], [1.97, 2.27, 9.96], [7.86, 4.14, 10.05], [1.97, 2.31, 12.73], [0.0, 0.21, 12.8], [0.0, 4.19, 12.8], [1.97, 6.08, 12.88], [3.93, 4.25, 15.53], [1.97, 2.15, 15.6], [1.97, 6.13, 15.6], [0.0, 0.05, 15.68], [1.97, 6.19, 18.32], [0.0, 4.09, 18.4], [0.0, 0.1, 18.4], [1.97, 1.99, 18.47], [3.92, 0.14, 21.17], [1.97, 6.03, 21.07], [1.96, 2.04, 21.21], [0.02, 3.97, 21.31], [1.95, 2.04, 24.23], [0.02, 0.04, 23.86], [3.93, 3.87, 24.04], [2.0, 5.79, 24.89], [5.9, 6.38, 7.02], [3.94, 4.3, 7.15], [3.93, 0.18, 7.32], [5.9, 2.11, 7.23], [0.0, 0.34, 9.96], [5.9, 6.21, 9.95], [5.9, 2.27, 9.96], [3.93, 4.14, 10.05], [5.9, 2.31, 12.73], [3.93, 0.21, 12.8], [3.93, 4.19, 12.8], [5.9, 6.08, 12.88], [7.86, 4.25, 15.53], [5.9, 2.15, 15.6], [5.9, 6.13, 15.6], [3.93, 0.05, 15.68], [5.9, 6.19, 18.32], [3.93, 4.09, 18.4], [3.93, 0.1, 18.4], [5.9, 1.99, 18.47], [0.01, 0.14, 21.17], [5.9, 6.03, 21.15], [5.9, 2.06, 21.17], [3.91, 3.96, 21.33], [5.92, 2.02, 23.94], [4.08, 7.85, 23.82], [7.78, 4.02, 24.02], [5.89, 5.9, 24.44], [5.23, 7.59, 39.06], [6.02, 2.01, 37.44], [5.24, 7.6, 35.64], [6.02, 2.02, 33.88], [5.23, 7.6, 32.09], [6.03, 2.02, 30.35], [5.26, 7.74, 28.41], [6.04, 2.07, 26.7], [6.81, 4.4, 39.06], [7.59, 6.79, 37.44], [6.81, 4.41, 35.64], [7.59, 6.8, 33.88], [6.81, 4.41, 32.09], [7.55, 6.79, 30.32], [6.8, 4.33, 28.52], [7.61, 6.51, 26.8], [2.09, 6.0, 39.06], [2.87, 0.42, 37.44], [2.09, 6.0, 35.64], [2.87, 0.42, 33.88], [2.09, 6.0, 32.09], [2.87, 0.44, 30.29], [2.06, 6.04, 28.65], [2.66, 0.47, 26.76], [3.66, 2.81, 39.06], [4.44, 5.2, 37.44], [3.66, 2.82, 35.64], [4.45, 5.2, 33.88], [3.66, 2.81, 32.09], [4.45, 5.21, 30.33], [3.79, 2.79, 28.5], [4.42, 5.43, 26.92], [0.51, 1.22, 39.06], [1.3, 3.61, 37.44], [0.52, 1.22, 35.64], [1.3, 3.61, 33.88], [0.51, 1.22, 32.09], [1.31, 3.59, 30.32], [0.4, 1.14, 28.43], [1.51, 3.58, 26.9]], "relaxed_positions_A": [[1.97, 6.38, 7.02], [0.0, 4.3, 7.15], [0.0, 0.18, 7.32], [1.97, 2.11, 7.23], [3.93, 0.34, 9.96], [1.96, 6.21, 9.95], [1.97, 2.27, 9.96], [7.86, 4.14, 10.05], [1.97, 2.31, 12.73], [0.0, 0.21, 12.8], [0.0, 4.19, 12.8], [1.97, 6.08, 12.88], [3.93, 4.25, 15.53], [1.97, 2.15, 15.6], [1.97, 6.13, 15.6], [0.0, 0.05, 15.68], [1.97, 6.19, 18.32], [0.0, 4.09, 18.4], [0.0, 0.1, 18.4], [1.97, 1.99, 18.47], [3.93, 0.14, 21.14], [1.97, 6.01, 21.1], [1.97, 2.04, 21.23], [0.01, 3.94, 21.27], [1.96, 2.07, 24.1], [0.02, 0.08, 23.85], [3.92, 3.9, 23.94], [2.0, 5.72, 24.89], [5.9, 6.38, 7.02], [3.94, 4.3, 7.15], [3.93, 0.18, 7.32], [5.9, 2.11, 7.23], [0.0, 0.34, 9.96], [5.9, 6.21, 9.95], [5.9, 2.27, 9.96], [3.93, 4.14, 10.05], [5.9, 2.31, 12.73], [3.93, 0.21, 12.8], [3.93, 4.19, 12.8], [5.9, 6.08, 12.88], [7.86, 4.25, 15.53], [5.9, 2.15, 15.6], [5.9, 6.13, 15.6], [3.93, 0.05, 15.68], [5.9, 6.19, 18.32], [3.93, 4.09, 18.4], [3.93, 0.1, 18.4], [5.9, 1.99, 18.47], [0.01, 0.14, 21.14], [5.9, 6.02, 21.18], [5.9, 2.06, 21.19], [3.92, 3.94, 21.28], [5.92, 2.08, 23.92], [4.14, 7.89, 23.82], [7.82, 4.02, 23.93], [5.89, 5.83, 24.34], [5.22, 7.57, 38.98], [6.01, 1.99, 37.36], [5.23, 7.58, 35.57], [6.01, 2.0, 33.8], [5.22, 7.58, 32.02], [6.03, 2.0, 30.35], [5.25, 7.74, 28.37], [6.04, 2.05, 26.69], [6.8, 4.38, 38.98], [7.58, 6.77, 37.36], [6.8, 4.39, 35.57], [7.58, 6.78, 33.8], [6.8, 4.39, 32.02], [7.54, 6.77, 30.28], [6.77, 4.29, 28.5], [7.56, 6.46, 26.76], [2.08, 5.98, 38.98], [2.86, 0.4, 37.36], [2.08, 5.98, 35.57], [2.86, 0.4, 33.8], [2.08, 5.98, 32.02], [2.87, 0.42, 30.25], [2.04, 6.02, 28.61], [2.62, 0.4, 26.76], [3.65, 2.79, 38.98], [4.44, 5.18, 37.36], [3.65, 2.8, 35.57], [4.44, 5.18, 33.8], [3.65, 2.79, 32.02], [4.44, 5.19, 30.28], [3.79, 2.75, 28.5], [4.4, 5.43, 26.86], [0.5, 1.2, 38.98], [1.29, 3.59, 37.36], [0.51, 1.2, 35.57], [1.29, 3.59, 33.8], [0.5, 1.2, 32.02], [1.3, 3.57, 30.27], [0.37, 1.11, 28.41], [1.52, 3.53, 26.86]], "largest_force_eV_per_A": 0.026}, "notes_on_the_results": {"warnings": ["The Fermi level has reached r²SCAN's own conduction band, whose carriers hold it back, so the barriers are less sure. The edges are read just behind the relaxed atoms."]}, "run_times": ["structure search with the learned potential PET-MAD and D3 (96 atoms): 83 s on 16 vCPUs (AMD EPYC).", "r²SCAN+rVV10 potentials and edges of a bulk crystal in our DFT code (4 atoms): 4 s on 16 vCPUs (AMD EPYC).", "HSE06 band edges of a bulk crystal in our DFT code (4 atoms): 23 s on 16 vCPUs (Intel Xeon).", "r²SCAN+rVV10 relaxation of a slab in our DFT code, 4 runs (40 to 96 atoms): 39 to 129 s each on 16 vCPUs (Intel Xeon).", "r²SCAN+rVV10 single point of a slab in our DFT code, 4 runs (40 to 96 atoms): 60 to 184 s each on 16 vCPUs (Intel Xeon).", "r²SCAN+rVV10 relaxation of a slab in our DFT code (96 atoms): 589 s on 16 vCPUs (Intel Xeon).", "r²SCAN+rVV10 single point of a slab in our DFT code (96 atoms): 682 s on 16 vCPUs (Intel Xeon)."]}